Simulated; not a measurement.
{"formula": "Fr2IBr", "space_group": "R-3m", "property": "effective masses", "method": {"name": "r²SCAN+rVV10 without spin–orbit coupling or phonons, as the bare bands' conductivity masses, averaged over each edge's carriers at 300 K", "program": "The DFT code and BoltzTraP2 26.3.1"}, "notes": ["A carrier's mass is the harmonic mean over directions.", "The distance to the next band is the least at one k-point, among the states within 0.1 eV of the edge.", "Spin–orbit coupling on its heavy atoms can change the masses markedly.", "Spin–orbit coupling splits a degenerate valence top, and can make the holes' density-of-states mass lighter.", "The remaining notes are on the crystal's structure and ground state.", "Nearly all the compounds of Fr from which the hull is built are copies of like elements' compounds, so a missing competing phase is likelier than usual.", "The gap of a halide in r²SCAN+rVV10 is typically 25 to 35% too narrow, by our tests.", "With spin–orbit coupling a gap in r²SCAN+rVV10 is usually too narrow, so it needn't be nearer the real one than the gap without."], "caution": "Some of these results are doubtful; see the notes after them.", "values": {"electron_mass_mₑ": 0.33, "electron_density_of_states_mass_mₑ": 0.33, "effective_density_of_conduction_states_at_300_K_per_cm3": 4.7e+18, "conduction_bottom_at": "Γ", "distance_to_the_next_conduction_band_eV": 2.04, "hole_mass_mₑ": 6.4, "hole_masses_by_direction_mₑ": {"in the ab plane": 5.1, "along c": 13}, "hole_density_of_states_mass_mₑ": 12, "effective_density_of_valence_states_at_300_K_per_cm3": 9.8e+20, "valence_top_at": "Γ", "distance_to_the_next_valence_band_eV": 0.0}, "structure": {"cell": {"a": 5.366, "c": 26.287}, "sites": [["Fr", "6c", 0, 0, 0.2439], ["I", "3a", 0, 0, 0], ["Br", "3b", 0, 0, 0.5]], "relaxed_in": "r²SCAN+rVV10", "starting_structure": "a guess, made by putting other elements into another crystal's structure, with its cell estimated from like compounds, by learned potentials and a fit to DFT's volumes"}, "ground_state": {"method": "r²SCAN+rVV10", "program": "dft", "energy_above_hull_meV_per_atom": 58, "magnetic_order": "none"}, "notes_on_the_results": {"notes": ["Two bands meet at the valence top, to within 5 meV."], "on_the_method": {"known_error": "We have no test on bands as narrow as its holes', whose masses depend strongly on the functional, and whose real carriers often hop as small polarons, while in our tests the electrons' masses of 12 semiconductors were 8% off HSE06's."}}, "run_times": {"this_property": ["r²SCAN+rVV10 single point with band energies, 2 runs (4 atoms, 49 k-points): 17 s (bands at 34 k-points) and 18 s (bands at 35 k-points) on 4 vCPUs (Intel Xeon).", "r²SCAN+rVV10 single point with band energies, 4 runs (4 atoms, 49 k-points): from 9 s (bands at 197 k-points) to 16 s (bands at 320 k-points) on 16 vCPUs (Intel Xeon), summing to 51 s.", "BoltzTraP2, band interpolation and Boltzmann transport (4 atoms, 4 bands, 463 irreducible k-points): 12 s on 4 vCPUs (Intel Xeon).", "Together these used 17 vCPU-minutes."]}}